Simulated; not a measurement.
{"formula": "AlB12C2", "space_group": "Cm", "property": "altermagnetism and spin splitting", "method": {"name": "r²SCAN", "program": "dft", "known_error": "Its classing of a given order agreed with a second analysis for all 137 antiferromagnets in our tests, so it is as sure as the calculated order and structure."}, "notes": ["The remaining notes are on the crystal's structure and ground state.", "r²SCAN can choose the wrong magnetic order, or give one to a crystal that really has none."], "caution": "The crystal's structure or ground state is in some doubt; see the notes after the results.", "values": {"is_altermagnet": false, "largest_spin_moment_within_a_sphere_μB": 0.2}, "structure": {"cell": {"a": 9.069, "b": 5.619, "c": 5.238, "beta": 120.59}, "sites": [["Al", "2a", 0, 0, 0], ["B", "2a", 0.2217, 0, 0.9607], ["B", "2a", 0.4064, 0, 0.6266], ["B", "2a", 0.4152, 0, 0.9626], ["B", "2a", 0.6026, 0, 0.6141], ["B", "4b", 0.0729, 0.3374, 0.2889], ["B", "4b", 0.2487, 0.1628, 0.3082], ["B", "4b", 0.3444, 0.2561, 0.0981], ["B", "4b", 0.47, 0.2593, 0.4977], ["C", "2a", 0.0351, 0, 0.6713], ["C", "2a", 0.7712, 0, 0.9207]], "relaxed_in": "r²SCAN", "starting_structure": "a guess, made by putting other elements into another crystal's structure, and relaxing or resizing it with learned potentials"}, "ground_state": {"method": "r²SCAN", "program": "dft", "energy_above_hull_meV_per_atom": 0, "magnetic_order": "antiferromagnetic"}, "notes_on_the_results": {"notes": ["In the calculated order, spins are opposed in all of the C2–C2 pairs at 5.24 Å and in all at 5.33 Å. An element's sites are numbered as they come in the structure. The real crystal's pattern can be another.", "It isn't an altermagnet, since a translation takes one spin's atoms to the other's, which makes the two spins' bands the same at every k-point. None of the orders that were searched is one.", "The remaining notes are on the crystal's structure and ground state.", "In r²SCAN, a gap as narrow as this crystal's is often half the real one, or less."]}}